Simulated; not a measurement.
{"title": "Ordered monolayers of R–PO(OH)₂ (R = dodecyl) on bare RuAl(110)", "method": "Plane-wave PAW DFT in VASP 6.6.1, at 0 K with no vibrations. rev-vdW-DF2 relaxed the structures, and r²SCAN+rVV10, optB88-vdW and BEEF-vdW are single points on those. The three vdW-DFs use VASP's recommended PAW datasets at 500 eV, and r²SCAN+rVV10 harder ones at 600 eV. The single points have real-space projectors, a dipole correction and on a metal a finer mesh of k-points than the relaxations. Smearing is Gaussian, of 0.15 eV on a metal and otherwise 0.03, and energies are extrapolated to none. At each density, rigid molecules with extended chains were packed from random starts, the learned potential PET-MAD-S with D3 relaxed and varied the best of those, and DFT relaxed the lowest few. The free molecule is the lowest of up to four conformers, with its chain extended. Where a layer seemed to lie too high it had a further start, which was built from a like layer with another tail or on a like face, or came from a longer search on the potential.", "known_errors": "This kind of calculation missed our marks against measured monolayers, each of which was compared at its measured density, or else at the one with the lowest energy per molecule. For 33 layers the change of work function was off by 0.5 to 0.6 eV (69 to 87%, by the functional), mostly too negative, which is about as poor as guessing one value. Only 8 of those were measured from a clean face, and there rev-vdW-DF2 was off by 0.4 eV (56%). The tilts of 22 were off by 23° (109%), mostly too large. The thicknesses of 13 were off by 18%, and the densities of 18 by 19%, both mostly too small. The energies are unchecked. A second, harder search of 55 random layers found a packing over 0.1 eV lower for 3 of them, by up to 0.3 eV (16%). It moved their changes of work function, which depend strongly on the packing, by about 0.14 eV (12%) on average, and by up to 1.6 eV. Finer k-points moved 16 layers' energies by at most 0.02 eV (0.3% on average). The layer is a perfect crystal with at most three molecules in its cell, on a flat face. So small a cell can space the heads unevenly, which overstates a layer's crowding. A real layer has disordered chains, domains and pinholes, and may rebuild the face, as thiolates do on Cu, Ag and Au by binding adatoms. The search started from the stated form of the head, with acidic protons free to move, so another form may be lower. No barrier to forming the layer, or to its falling apart, was calculated. The energies leave out the entropy that a gas loses on binding, and any solvent, so they don't by themselves say which density forms. ", "face": {"name": "bare RuAl(110)", "made": "The slab was cut from the bulk crystal, with 4 atomic layers. The lowest 2 are held at the bulk's places. It keeps the lattice constants of r²SCAN+rVV10, and was relaxed again in each layer's own cell.", "caveat": "In r²SCAN+rVV10 this slab is slightly lower with weak magnetic moments, which may be an artefact of the functional."}, "molecule": {"formula": "C₁₂H₂₇O₃P", "smiles": "OP(=O)(O)CCCCCCCCCCCC", "R": "dodecyl"}, "equation": "R–PO(OH)₂ → RPO₃* + H₂", "notation": "* marks what is on the face, and a negative energy is downhill from the clean face and the gas. A tilt is from the face's normal, and the thickness runs from the clean face's highest atom to each molecule's highest, both other than H, and is averaged over the cell's molecules. The change of work function is that of the vacuum level over the face, against that under the slab.", "layers": [{"molecules_per_nm²": 3.99, "area_per_molecule_Å²": 25.1, "molecules_in_the_cell": 1, "k_points": "9×9", "energy_of_the_equation_per_molecule_eV": {"rev-vdW-DF2": -2.75, "r²SCAN+rVV10": -2.78, "optB88-vdW": -3.31, "BEEF-vdW": -2.14}, "energy_per_area_in_rev-vdW-DF2_eV_per_nm²": -11.0, "change_of_work_function_eV": {"rev-vdW-DF2": -1.34, "r²SCAN+rVV10": -1.33, "optB88-vdW": -1.29, "BEEF-vdW": -1.19}, "work_function_of_the_clean_slab_eV": {"rev-vdW-DF2": 4.97, "r²SCAN+rVV10": 4.81, "optB88-vdW": 4.92, "BEEF-vdW": 4.91}, "tilt_of_each_tail_degrees": [46], "thickness_Å": 13.7, "gauche_bonds_within_the_cell's_tails": 0, "each_molecule's_bonds_to_the_face_Å": ["O–Al 1.89, O–Al 1.93, O–Ru 2.19, O–Ru 2.37"], "packings_relaxed_with_the_potential": 80, "DFT's_other_packings_above_it_eV_per_molecule": [0.13, 0.14]}, {"molecules_per_nm²": 3.19, "area_per_molecule_Å²": 31.3, "molecules_in_the_cell": 2, "k_points": "4×8", "energy_of_the_equation_per_molecule_eV": {"rev-vdW-DF2": -3.5, "r²SCAN+rVV10": -3.58, "optB88-vdW": -4.18, "BEEF-vdW": -2.95}, "energy_per_area_in_rev-vdW-DF2_eV_per_nm²": -11.2, "change_of_work_function_eV": {"rev-vdW-DF2": -1.18, "r²SCAN+rVV10": -1.21, "optB88-vdW": -1.16, "BEEF-vdW": -1.1}, "work_function_of_the_clean_slab_eV": {"rev-vdW-DF2": 4.97, "r²SCAN+rVV10": 4.82, "optB88-vdW": 4.92, "BEEF-vdW": 4.91}, "tilt_of_each_tail_degrees": [56, 57], "thickness_Å": 11.8, "gauche_bonds_within_the_cell's_tails": 0, "each_molecule's_bonds_to_the_face_Å": ["O–Al 1.80, O–Al 1.80, O–Al 1.86", "O–Al 1.83, O–Al 1.84, O–Al 1.88, O–Ru 2.24"], "packings_relaxed_with_the_potential": 80, "DFT's_other_packings_above_it_eV_per_molecule": [0.74, 0.81], "doubts": ["Some of these results are doubtful; see the notes after them."], "notes_on_the_results": {"doubts": ["The molecules have pulled 1 Al a cell out of the face, so they may go on to etch it."]}}], "between_the_densities": {"molecules_per_nm²_with_the_lowest_energy_per_molecule": {"rev-vdW-DF2": 3.19, "r²SCAN+rVV10": 3.19, "optB88-vdW": 3.19, "BEEF-vdW": 3.19}, "one_density_is_within_0.05_eV_of_the_lowest_in_every_method": true, "energy_of_each_added_molecule_eV": {"from 3.19 to 3.99 per nm²": {"rev-vdW-DF2": 0.2, "r²SCAN+rVV10": 0.4, "optB88-vdW": 0.2, "BEEF-vdW": 1.1}}, "note": "An added molecule's energy is a small difference between two layers, which magnifies their errors several times."}, "structure_of_one_layer": {"molecules_per_nm²": 3.19, "cell_Å": [[-8.93, 8.42, 0.0], [-2.977, -4.21, 0.0], [0.0, 0.0, 42.0]], "atoms_Å": ["Ru -2.98 2.10 1.00 held", "Al -4.47 4.21 1.00 held", "Ru -5.95 4.21 3.10 held", "Al -7.44 2.10 3.10 held", "Ru -8.95 2.05 5.25", "Al -7.50 4.18 5.11", "Ru -8.88 4.31 7.27", "Al -7.45 6.51 7.38", "Ru -8.93 6.31 1.00 held", "Al -1.49 0.00 1.00 held", "Ru -2.98 0.00 3.10 held", "Al -4.47 -2.10 3.10 held", "Ru -2.97 2.11 5.21", "Al -4.48 -0.01 5.23", "Ru -4.39 -1.93 7.29", "Al -4.29 2.18 7.32", "Ru -2.98 -2.10 1.00 held", "Al -4.47 0.00 1.00 held", "Ru -5.95 0.00 3.10 held", "Al -4.47 2.10 3.10 held", "Ru -5.93 2.11 5.34", "Al -4.46 4.22 5.21", "Ru -6.25 4.27 7.25", "Al -7.51 2.01 7.46", "Ru -8.93 2.10 1.00 held", "Al -10.42 4.21 1.00 held", "Ru 0.00 0.00 3.10 held", "Al -1.49 -2.10 3.10 held", "Ru -2.91 -2.10 5.22", "Al -1.47 0.02 5.16", "Ru -2.94 0.08 7.30", "Al -4.62 -2.02 9.76", "Ru -5.95 2.10 1.00 held", "Al -7.44 4.21 1.00 held", "Ru -8.93 4.21 3.10 held", "Al -7.44 6.31 3.10 held", "Ru -8.98 6.32 5.26", "Al -10.41 4.17 5.19", "Ru -3.02 -4.04 7.25", "Al -1.47 -2.05 7.72", "O -1.15 -1.43 9.45", "P -1.91 -0.86 10.67", "O -3.27 -1.55 10.85", "O -2.12 0.67 10.61", "C -0.89 -1.27 12.10", "C -0.94 -2.77 12.41", "C 0.06 -3.20 13.49", "C -0.10 -4.66 13.89", "C 0.89 -5.12 14.95", "C 0.69 -6.57 15.39", "C 1.72 -7.04 16.42", "C 1.52 -8.49 16.87", "C 2.62 -8.99 17.81", "C 2.42 -10.43 18.28", "C 3.54 -10.95 19.17", "C 3.32 -12.38 19.65", "H 0.13 -0.94 11.85", "H -1.23 -0.67 12.96", "H -0.75 -3.35 11.48", "H -1.96 -3.03 12.74", "H -0.06 -2.56 14.38", "H 1.09 -3.02 13.13", "H -1.13 -4.82 14.26", "H -0.01 -5.31 12.99", "H 0.82 -4.46 15.84", "H 1.93 -5.00 14.58", "H 0.74 -7.23 14.50", "H -0.33 -6.70 15.80", "H 1.69 -6.38 17.30", "H 2.74 -6.93 15.99", "H 0.54 -8.60 17.36", "H 1.49 -9.15 15.98", "H 2.67 -8.32 18.70", "H 3.60 -8.90 17.31", "H 1.45 -10.51 18.81", "H 2.33 -11.09 17.39", "H 4.50 -10.88 18.62", "H 3.65 -10.28 20.04", "H 4.15 -12.74 20.27", "H 2.40 -12.46 20.24", "H 3.21 -13.07 18.79", "O -7.83 -0.94 8.69", "P -7.08 -0.02 9.74", "O -6.78 1.32 9.04", "O -5.84 -0.76 10.25", "C -8.23 0.23 11.10", "C -8.63 -1.09 11.78", "C -7.61 -1.63 12.79", "C -7.90 -3.07 13.20", "C -6.87 -3.64 14.17", "C -7.09 -5.12 14.49", "C -6.06 -5.67 15.48", "C -6.27 -7.14 15.83", "C -5.25 -7.67 16.83", "C -5.48 -9.13 17.24", "C -4.48 -9.63 18.29", "C -4.72 -11.07 18.71", "H -7.77 0.94 11.80", "H -9.11 0.73 10.64", "H -8.81 -1.85 11.00", "H -9.61 -0.94 12.29", "H -7.59 -0.97 13.69", "H -6.60 -1.58 12.36", "H -8.91 -3.14 13.65", "H -7.92 -3.70 12.29", "H -6.87 -3.05 15.10", "H -5.86 -3.50 13.73", "H -7.06 -5.70 13.55", "H -8.11 -5.25 14.91", "H -6.09 -5.07 16.41", "H -5.04 -5.53 15.07", "H -7.29 -7.28 16.23", "H -6.23 -7.75 14.90", "H -5.27 -7.04 17.74", "H -4.23 -7.56 16.41", "H -6.51 -9.24 17.64", "H -5.43 -9.78 16.34", "H -3.45 -9.52 17.89", "H -4.53 -8.97 19.18", "H -3.99 -11.41 19.45", "H -5.73 -11.19 19.15", "H -4.66 -11.75 17.84"]}, "run_times": ["rev-vdW-DF2 relaxation of a molecule in VASP, with the learned potential PET-MAD-S choosing the steps, 4 runs (43 atoms): 391 to 605 s each on 32 vCPUs (AMD EPYC, Intel Xeon).", "single points of a molecule in VASP, in rev-vdW-DF2, optB88-vdW, BEEF-vdW (43 atoms): 412 s on 32 vCPUs (AMD EPYC).", "single points of a molecule in VASP, in r²SCAN+rVV10 (43 atoms): 683 s on 32 vCPUs (AMD EPYC).", "rev-vdW-DF2 relaxation of a molecule in VASP, with the learned potential PET-MAD-S choosing the steps (2 atoms): 160 s on 8 vCPUs (AMD EPYC).", "single points of a molecule in VASP, in rev-vdW-DF2, optB88-vdW, BEEF-vdW (2 atoms): 206 s on 8 vCPUs (AMD EPYC).", "single points of a molecule in VASP, in r²SCAN+rVV10 (2 atoms): 183 s on 8 vCPUs (AMD EPYC).", "search over packings with the learned potential PET-MAD-S and D3 (57 atoms): 237 s on 16 vCPUs (AMD EPYC).", "rev-vdW-DF2 relaxation in VASP, with the learned potential PET-MAD-S choosing the steps, 7 runs (57 to 122 atoms): 1,769 to 6,534 s each on 32 vCPUs (AMD EPYC, Intel Xeon).", "rev-vdW-DF2 relaxation in VASP, with the learned potential PET-MAD-S choosing the steps, 5 runs (16 to 40 atoms): 699 to 4,034 s each on 16 vCPUs (AMD EPYC, Intel Xeon).", "single points in VASP, in rev-vdW-DF2, optB88-vdW, BEEF-vdW, 2 runs (57 to 122 atoms): 1,694 to 7,295 s each on 32 vCPUs (AMD EPYC).", "single points in VASP, in r²SCAN+rVV10, 4 runs (16 to 122 atoms): 2,075 to 8,790 s each on 32 vCPUs (AMD EPYC).", "single points in VASP, in rev-vdW-DF2, with spin, 2 runs (57 to 122 atoms): 842 to 1,760 s each on 32 vCPUs (AMD EPYC, Intel Xeon).", "single points in VASP, in rev-vdW-DF2, optB88-vdW, BEEF-vdW, 2 runs (16 to 40 atoms): 1,197 to 2,850 s each on 16 vCPUs (AMD EPYC, Intel Xeon).", "search over packings with the learned potential PET-MAD-S and D3, 2 runs (122 atoms): 575 to 972 s each on 32 vCPUs (AMD EPYC, Intel Xeon)."]}